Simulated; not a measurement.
{"property": "energy of a planar fault", "host": "AlSb", "host_structure": "zinc-blende", "fault": "antiphase boundary on (1 1 0)", "condition": "2×10²⁰ free holes per cm³", "series": ["The antiphase boundary on (1 1 0) in zinc-blende AlSb, by free carriers"], "definition": "The energy is the excess over the perfect crystal, for each unit of the fault's area. The two elements change places across the boundary, so that as built like atoms bond, as many of each. The carriers have a uniform background of opposite charge in place of dopants, in the neutral crystal's lattice. The smearing weakens their binding, and a deep level can draw only on the carriers of this short cell.", "method": "r²SCAN, with plane waves and PAW, in a periodic cell of 56 atoms with no vacuum, and two boundaries in its 61 Å. Its structure was searched for in the unstrained neutral crystal. The learned potential PET-MAD relaxed 4 shaken starts, and 4 in cells doubled in the plane. r²SCAN relaxed the ideal structure, the potential's lowest and a shake of the best, with the atoms and the cell's third vector free. No atom was added or removed. The best was then shaken and relaxed again with the free carriers, so a quite different form that this favours would be missed. The plane waves faded out smoothly about a cutoff of 300 eV, with Gaussian smearing of 0.1 eV, and energies are taken to zero width. It was relaxed on 12×8×1 k-points, and its energy is on 23×17×2. The DFT code's search for lower electronic states ran on each final structure, and included magnetic ones. HSE06, PBEsol and LDA repeated it as single points on r²SCAN's structures, at 300, 300 and 300 eV. The structures were scaled by 0.997 for PBEsol and 0.989 for LDA, which brings the pure host to that functional's own volume. HSE06 took the coarser mesh, and its energies add r²SCAN's change from that to the finer one. There is no spin–orbit coupling, and no vibration or temperature. Neighbours are listed out to 3.26 Å, or to 1.22 times the nearest one's distance if that is more.", "known_errors": "Boundaries of this sort haven't been checked against measurements. Cells half as long again moved 14 faults' energies by 1.2 mJ/m² (0.5%) on average, and at most by 9 (2.5%). A search with about three times the starts changed none of 19 boundaries drawn at random. The effect of strain or of carriers hasn't been checked against measurements.", "fault_energy_mJ_per_m2": {"r2SCAN": 422, "HSE06": 407, "PBEsol": 374, "LDA": 393}, "agreement": "The methods agree on the sign. They span 48, or 12% of their mean size.", "at_the_fault_r2SCAN": {"energy_for_each_cell_of_the_plane_meV": 710.5, "area_of_that_cell_ang2": 26.99, "on_the_coarser_mesh_mJ_per_m2": 422, "expansion_along_the_normal_ang": 0.042, "nearest_inequivalent_atoms": [{"element": "Sb", "height_ang": -5.48, "neighbours_ang": "3 Al at 2.674, 1 Al at 2.683"}, {"element": "Al", "height_ang": -3.32, "neighbours_ang": "2 Sb at 2.668, 1 Sb at 2.675, 1 Sb at 2.696"}, {"element": "Sb", "height_ang": -3.3, "neighbours_ang": "2 Al at 2.668, 1 Al at 2.675, 1 Al at 2.682"}, {"element": "Sb", "height_ang": -1.19, "neighbours_ang": "2 Al at 2.690, 1 Al at 2.696, 1 Sb at 2.833"}, {"element": "Al", "height_ang": -1.03, "neighbours_ang": "1 Al at 2.557, 1 Sb at 2.682, 2 Sb at 2.690"}]}, "perfect_crystal_r2SCAN": {"space_group": "F-43m (216)", "unstrained_cell_to_which_the_indices_refer": {"a_ang": 6.178, "b_ang": 6.178, "c_ang": 6.178, "alpha": 90.0, "beta": 90.0, "gamma": 90.0}, "bulk_modulus_at_fixed_shape_and_sites_GPa": 56, "unstrained_gap_eV": 1.5, "atoms": [{"element": "Al", "neighbours_ang": "4 Sb at 2.675", "bader_charge_e": 1.84}, {"element": "Sb", "neighbours_ang": "4 Al at 2.675", "bader_charge_e": -1.82}]}, "structure_r2SCAN": {"space_group": "Pnnm (58)", "cell_ang": [[4.368, 0.0, 0.0], [0.0, 6.178, 0.0], [0.0, 0.0, 61.241]], "atoms_ang": ["Al 2.184 3.165 1.053", "Sb 0.000 4.707 1.057", "Al 0.000 0.076 3.238", "Sb 2.184 1.618 3.237", "Al 2.184 3.166 5.415", "Sb 0.000 4.708 5.425", "Al 0.000 0.079 7.603", "Sb 2.184 1.621 7.602", "Al 2.184 3.171 9.776", "Sb 0.000 4.711 9.797", "Al 0.000 0.111 11.956", "Sb 2.184 1.644 11.973", "Al 2.184 3.073 14.242", "Sb 0.000 4.636 14.086", "Sb 0.000 0.000 16.462", "Al 2.184 1.562 16.305", "Sb 2.184 2.991 18.575", "Al 0.000 4.524 18.591", "Sb 0.000 -0.076 20.751", "Al 2.184 1.464 20.771", "Sb 2.184 3.014 22.945", "Al 0.000 4.556 22.944", "Sb 0.000 -0.073 25.122", "Al 2.184 1.469 25.132", "Sb 2.184 3.017 27.311", "Al 0.000 4.559 27.309", "Sb 0.000 -0.072 29.491", "Al 2.184 1.471 29.495", "Sb 2.184 3.017 31.677", "Al 0.000 4.559 31.673", "Sb 0.000 -0.072 33.857", "Al 2.184 1.470 33.859", "Sb 2.184 3.016 36.046", "Al 0.000 4.558 36.036", "Sb 0.000 -0.075 38.223", "Al 2.184 1.467 38.224", "Sb 2.184 3.013 40.418", "Al 0.000 4.553 40.397", "Sb 0.000 -0.098 42.593", "Al 2.184 1.435 42.577", "Sb 2.184 3.088 44.706", "Al 0.000 4.651 44.863", "Al 0.000 -0.016 46.926", "Sb 2.184 1.547 47.083", "Al 2.184 3.200 49.212", "Sb 0.000 4.733 49.196", "Al 0.000 0.082 51.392", "Sb 2.184 1.622 51.371", "Al 2.184 3.168 53.565", "Sb 0.000 4.710 53.566", "Al 0.000 0.077 55.753", "Sb 2.184 1.619 55.743", "Al 2.184 3.165 57.930", "Sb 0.000 4.707 57.932", "Al 0.000 0.076 60.116", "Sb 2.184 1.618 60.111"]}, "notes_on_the_results": {"doubts": ["In HSE06 the DFT code warned of excitonic_instability. That is a numerical caution on a cell with little or no gap, and not a finding."]}, "run_times": ["r²SCAN relaxation of the perfect crystal, in the DFT code (2 atoms): 8 s on 8 vCPUs (AMD EPYC).", "a search of a boundary's structures on the learned potential PET-MAD (56 atoms): 66 s on 16 vCPUs (AMD EPYC).", "r²SCAN relaxation of a fault, with single points of it and of the perfect crystal, in the DFT code (56 atoms): 586 s on 16 vCPUs (Intel Xeon).", "r²SCAN relaxation of a fault under its strain or carriers, with single points of it and of the perfect crystal, in the DFT code (56 atoms): 700 s on 16 vCPUs (AMD EPYC).", "HSE06 single points on r²SCAN's structures, in the DFT code (56 atoms): 821 s on 16 vCPUs (AMD EPYC).", "PBEsol search for the perfect crystal's volume, in the DFT code (2 atoms): 4 s on 8 vCPUs (AMD EPYC).", "PBEsol single points on r²SCAN's structures, in the DFT code (56 atoms): 540 s on 16 vCPUs (Intel Xeon).", "LDA search for the perfect crystal's volume, in the DFT code (2 atoms): 4 s on 8 vCPUs (AMD EPYC).", "LDA single points on r²SCAN's structures, in the DFT code (56 atoms): 269 s on 32 vCPUs (Intel Xeon)."]}